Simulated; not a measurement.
{"material": "I4/mmm Sr₂TiO₄(001) on P6₃/mmc MoSe₂(0001)", "family": "junctions of semiconductors and insulators", "design": {"substrate": "MoSe2", "film": "Sr2TiO4", "fit": 1}, "method": "One abrupt interface between two stoichiometric slabs in vacuum, at 0 K, with the film strained to the substrate. Indices are on the axes of each space group's standard setting. Each crystal was relaxed beforehand in r²SCAN+rVV10 in VASP. The learned potential PET-MAD ranked its faces and endings, and with D3 chose the arrangement, and but for magnetic metals and some other magnets set the film's thinning and inner displacements and each slab's far face, which DFT holds as they are. r²SCAN+rVV10 in our DFT code (PAW, 480 eV, dipole correction) relaxed up to 6 Å on each side of the interface, and the same atoms of each slab alone, for up to three pairs of endings. The values are those of the pair with the highest work of separation less the cost of its two cuts, which is the potential's less what the bare slabs gain in DFT. Band edges are those of the unstrained bulk crystals in HSE06, plus any spin–orbit shift from r²SCAN in VASP, lined up by the atoms' potentials in each slab's middle, and followed to the interface along any field there.", "check_against_measurements": {"summary": "The valence offsets were compared with published measurements on 103 pairs, whatever face was measured, and the conduction offsets on 40, many of them derived from measured gaps. They were 0.91 and 0.93 eV off (root mean square). Half of the valence offsets were within 0.38 eV, but 19 missed by over 1 eV, and the worst by 3.9 eV. Sorted afterwards, those with a face that is said to be made neutral by a partly filled plane, or with a warning of a field, did no better than predicting no change, and those with a gap of over 6 eV were about 1.2 eV off. The work and the dipole are unchecked. About a fifth of the library was added after this comparison: most of its magnets, ordered alloys and semimetals, every crystal of over 24 atoms, and those with Pr, Nd or a noble gas.", "properties": {"valence offset": {"bar": "missed, with a mean error in a change of 0.92 eV, against a bar of 0.35 and 1.76 for predicting no change", "least_change_taken_as_resolved": "0.95 eV"}, "conduction offset": {"bar": "missed, with a mean error in a change of 0.70 eV, against a bar of 0.35 and 1.42 for predicting no change", "least_change_taken_as_resolved": "0.95 eV"}}}, "known_limit": "Our DFT code often warns that a k-mesh, which is shifted off Γ, lacks the crystal's symmetry. For 107 bulk crystals with that warning, the HSE06 gaps were within 0.1 eV of VASP's. Its effect on the slabs is untested.", "warnings": ["Nothing tests how far the two crystals would react in time, or whether this interface could be grown. Other faces, endings or oxygen contents can give very different values."], "substrate": {"formula": "MoSe2", "space_group": "P6_3/mmc", "lattice_lengths_A": [3.31, 3.31, 13.126], "face": "(0001)", "cells_in_the_ending": 1, "outer_planes_before_relaxing": "Se, Mo at 1.7 Å", "on_the_relaxed_bare_face": "each element's outermost atom lies at a depth of 0.0 Å for Se and 1.7 Å for Mo", "hse06_gap_eV": 1.4, "r2scan_rvv10_gap_without_spin_orbit_coupling_eV": 1.0, "spin_orbit_coupling_included": true, "bare_ionisation_energy_eV": 5.4, "bare_electron_affinity_eV": 4.0}, "film": {"formula": "Sr2TiO4", "space_group": "I4/mmm", "lattice_lengths_A": [3.881, 3.881, 12.579], "face": "(001)", "cells_in_the_ending": 1, "outer_planes_before_relaxing": "SrO, TiO₂ at 2.0 Å", "on_the_relaxed_bare_face": "each element's outermost atom lies at a depth of 0.0 Å for O, 0.2 Å for Sr and 1.9 Å for Ti", "note": "The lattice lengths are the unstrained crystal's, and the bare levels the strained film's.", "hse06_gap_eV": 3.53, "r2scan_rvv10_gap_without_spin_orbit_coupling_eV": 2.43, "spin_orbit_coupling_included": true, "bare_ionisation_energy_eV": 4.92, "bare_electron_affinity_eV": 1.39}, "fit": "3 cells of Sr₂TiO₄(001) on 5 of MoSe₂(0001), with [1-10] along [1-100], in 47.4 Å² and 123 atoms; the film is strained by +4.5% and +0.5% in the plane and −1.3% along its normal", "values": {"valence_offset_eV": -0.2, "conduction_offset_eV": 1.94, "work_of_separation_J_per_m2": 0.44, "shortest_distance_across_A": 3.23, "interface_dipole_eV": -0.67, "alignment": "straddling (type I), with the lower conduction edge in MoSe₂ and the higher valence edge in MoSe₂"}, "standard_errors": {}, "definitions": {"valence_offset_eV": "The film's valence edge less the substrate's.", "conduction_offset_eV": "The film's conduction edge less the substrate's.", "work_of_separation_J_per_m2": "The energy to part the interface into two relaxed slabs, with the film still strained.", "shortest_distance_across_A": "The shortest distance between an atom of the substrate and one of the film.", "interface_dipole_eV": "How far joining raises the film's levels against the substrate's, from where a common vacuum level puts them."}, "search": ["the learned potential PET-MAD, with D3's dispersion, relaxed 32 placings, and has a work of separation of 0.66 J/m² for this one", "MoSe₂ ends, before relaxing and in one cell of its face, in Se, Mo at 1.7 Å", "Sr₂TiO₄ ends, before relaxing and in one cell of its face, in SrO, TiO₂ at 2.0 Å"], "other_endings": [], "bonding": "shortest distance across 3.23 Å (O–Se, the film's atom first); contacts within 1.17 times their covalent radii and 0.7 Å of both atoms' shortest: Sr–Se 10.5 per nm² at 3.38–3.56 Å", "structure": {"cell_A": [[0.0, 5.733, 0.0], [-8.275, -2.867, 0.0], [0.0, 0.0, 56.0]], "symbols": "Se Mo Se Se Mo Se Se Mo Se Se Mo Se Se Mo Se Se Mo Se Se Mo Se Se Mo Se Se Mo Se Se Mo Se Se Mo Se Se Mo Se Se Mo Se Se Mo Se Se Mo Se Se Mo Se Se Mo Se Se Mo Se Se Mo Se Se Mo Se O Sr Ti O O Sr O O Sr Ti O O Sr O O Sr Ti O O Sr O O Sr Ti O O Sr O O Sr Ti O O Sr O O Sr Ti O O Sr O O Sr Ti O O Sr O O Sr Ti O O Sr O O Sr Ti O O Sr O", "substrate_atoms": 60, "positions_from_the_learned_potential_A": [[-4.96, 0.96, 6.88], [-6.62, 1.91, 8.54], [-4.96, 0.95, 10.18], [-6.62, 1.91, 13.47], [-4.96, 0.96, 15.13], [-6.62, 1.91, 16.79], [-4.96, 0.96, 20.03], [-6.62, 1.91, 21.69], [-4.96, 0.96, 23.35], [-6.63, 1.9, 26.56], [-4.97, 0.94, 28.21], [-6.62, 1.9, 29.86], [-1.65, 0.96, 6.88], [-3.31, 1.91, 8.54], [-1.65, 0.95, 10.18], [-3.31, 1.91, 13.47], [-1.66, 0.96, 15.13], [-3.31, 1.91, 16.79], [-1.66, 0.96, 20.03], [-3.31, 1.91, 21.69], [-1.66, 0.96, 23.35], [-3.32, 1.9, 26.56], [-1.66, 0.95, 28.22], [-3.33, 1.9, 29.86], [-3.31, 3.82, 6.88], [-4.96, -0.96, 8.54], [-3.31, 3.82, 10.18], [-4.96, -0.96, 13.47], [-3.31, 3.82, 15.13], [-4.96, -0.96, 16.79], [-3.31, 3.82, 20.03], [-4.96, -0.96, 21.69], [-3.31, 3.82, 23.35], [-4.97, -0.97, 26.56], [-3.31, 3.81, 28.21], [-4.98, -0.97, 29.86], [-6.62, -1.91, 6.88], [-8.27, -0.96, 8.54], [-6.62, -1.91, 10.18], [0.0, 1.91, 13.47], [-6.62, -1.91, 15.13], [0.0, 1.91, 16.79], [-6.62, -1.91, 20.03], [0.0, 1.91, 21.69], [-6.62, -1.91, 23.35], [-0.01, 1.91, 26.56], [-6.64, -1.92, 28.21], [-0.01, 1.9, 29.87], [-8.27, 0.96, 6.88], [-1.65, 4.78, 8.54], [-8.27, 0.95, 10.18], [-1.66, 4.78, 13.47], [0.0, 3.82, 15.13], [-1.66, 4.78, 16.79], [0.0, 3.82, 20.03], [-1.66, 4.78, 21.69], [0.0, 3.82, 23.35], [-1.66, 4.77, 26.56], [-0.01, 3.82, 28.22], [-1.67, 4.77, 29.86], [-2.08, 3.22, 49.12], [-2.08, 0.58, 48.94], [-2.08, 3.41, 47.21], [-3.45, -1.0, 47.2], [-0.72, 4.74, 47.2], [-2.08, 0.52, 45.4], [-2.08, 3.25, 45.23], [-2.08, 0.46, 42.95], [-2.08, 3.33, 42.78], [-2.08, 0.46, 40.99], [-0.7, 4.76, 40.99], [-3.46, -0.98, 40.99], [-2.08, 3.33, 39.2], [-2.08, 0.46, 39.02], [-2.08, 3.26, 36.77], [-2.08, 0.53, 36.56], [-2.08, 3.42, 34.77], [-3.44, -0.99, 34.78], [-0.72, 4.75, 34.79], [-2.08, 0.6, 32.98], [-2.08, 3.22, 32.89], [-7.6, -2.52, 49.12], [-7.59, 0.58, 48.94], [-7.6, -2.32, 47.21], [-0.69, 1.87, 47.2], [-6.23, -1.0, 47.2], [-7.6, 0.52, 45.4], [-7.6, -2.48, 45.23], [-7.6, 0.46, 42.95], [-7.6, -2.41, 42.78], [-7.6, 0.46, 40.99], [-6.22, -0.97, 40.99], [-0.7, 1.89, 40.99], [-7.6, -2.41, 39.2], [-7.6, 0.46, 39.02], [-7.59, -2.47, 36.77], [-7.59, 0.53, 36.56], [-7.6, -2.31, 34.76], [-0.68, 1.88, 34.79], [-6.23, -0.99, 34.77], [-7.61, 0.61, 32.98], [-7.61, -2.52, 32.89], [-4.84, 0.35, 49.12], [-4.83, 3.45, 48.94], [-4.84, 0.54, 47.21], [-6.2, 1.87, 47.2], [-3.48, 1.87, 47.2], [-4.84, 3.39, 45.4], [-4.84, 0.38, 45.23], [-4.84, 3.33, 42.95], [-4.84, 0.46, 42.78], [-4.84, 3.33, 40.99], [-3.46, 1.89, 40.99], [-6.22, 1.89, 40.99], [-4.84, 0.46, 39.2], [-4.84, 3.32, 39.02], [-4.84, 0.38, 36.77], [-4.84, 3.4, 36.56], [-4.84, 0.56, 34.76], [-6.2, 1.88, 34.79], [-3.47, 1.88, 34.8], [-4.83, 3.44, 32.99], [-4.82, 0.4, 32.88]], "relaxed_positions_A": [[-4.96, 0.96, 6.88], [-6.62, 1.91, 8.54], [-4.96, 0.95, 10.18], [-6.62, 1.91, 13.47], [-4.96, 0.96, 15.13], [-6.62, 1.91, 16.79], [-4.96, 0.96, 20.03], [-6.62, 1.91, 21.69], [-4.96, 0.96, 23.35], [-6.62, 1.9, 26.6], [-4.96, 0.94, 28.25], [-6.61, 1.9, 29.92], [-1.65, 0.96, 6.88], [-3.31, 1.91, 8.54], [-1.65, 0.95, 10.18], [-3.31, 1.91, 13.47], [-1.66, 0.96, 15.13], [-3.31, 1.91, 16.79], [-1.66, 0.96, 20.03], [-3.31, 1.91, 21.69], [-1.66, 0.96, 23.35], [-3.31, 1.9, 26.6], [-1.66, 0.95, 28.26], [-3.32, 1.9, 29.92], [-3.31, 3.82, 6.88], [-4.96, -0.96, 8.54], [-3.31, 3.82, 10.18], [-4.96, -0.96, 13.47], [-3.31, 3.82, 15.13], [-4.96, -0.96, 16.79], [-3.31, 3.82, 20.03], [-4.96, -0.96, 21.69], [-3.31, 3.82, 23.35], [-4.96, -0.97, 26.6], [-3.31, 3.81, 28.26], [-4.97, -0.97, 29.91], [-6.62, -1.91, 6.88], [-8.27, -0.96, 8.54], [-6.62, -1.91, 10.18], [0.0, 1.91, 13.47], [-6.62, -1.91, 15.13], [0.0, 1.91, 16.79], [-6.62, -1.91, 20.03], [0.0, 1.91, 21.69], [-6.62, -1.91, 23.35], [-0.0, 1.9, 26.6], [-6.62, -1.93, 28.26], [0.01, 1.9, 29.92], [-8.27, 0.96, 6.88], [-1.65, 4.78, 8.54], [-8.27, 0.95, 10.18], [-1.66, 4.78, 13.47], [0.0, 3.82, 15.13], [-1.66, 4.78, 16.79], [0.0, 3.82, 20.03], [-1.66, 4.78, 21.69], [0.0, 3.82, 23.35], [-1.65, 4.77, 26.61], [0.0, 3.81, 28.26], [-1.66, 4.76, 29.92], [-2.08, 3.24, 49.07], [-2.07, 0.6, 48.89], [-2.08, 3.43, 47.16], [-3.44, -0.98, 47.15], [-0.71, 4.76, 47.15], [-2.08, 0.54, 45.34], [-2.08, 3.27, 45.18], [-2.08, 0.48, 42.9], [-2.08, 3.35, 42.73], [-2.08, 0.48, 40.94], [-0.7, 4.78, 40.94], [-3.46, -0.96, 40.94], [-2.08, 3.35, 39.15], [-2.08, 0.48, 38.97], [-2.08, 3.29, 36.7], [-2.08, 0.53, 36.54], [-2.08, 3.42, 34.73], [-3.44, -0.97, 34.73], [-0.71, 4.76, 34.74], [-2.08, 0.59, 32.99], [-2.08, 3.23, 32.82], [-7.6, -2.5, 49.07], [-7.59, 0.6, 48.89], [-7.59, -2.3, 47.16], [-0.68, 1.89, 47.15], [-6.23, -0.98, 47.15], [-7.59, 0.54, 45.34], [-7.6, -2.46, 45.18], [-7.59, 0.48, 42.9], [-7.59, -2.39, 42.73], [-7.59, 0.48, 40.94], [-6.22, -0.96, 40.94], [-0.7, 1.91, 40.94], [-7.59, -2.39, 39.15], [-7.59, 0.48, 38.97], [-7.59, -2.45, 36.7], [-7.59, 0.53, 36.54], [-7.59, -2.31, 34.73], [-0.68, 1.89, 34.74], [-6.23, -0.97, 34.72], [-7.6, 0.58, 32.99], [-7.6, -2.49, 32.82], [-4.84, 0.37, 49.07], [-4.83, 3.47, 48.89], [-4.84, 0.56, 47.16], [-6.2, 1.89, 47.15], [-3.47, 1.89, 47.15], [-4.84, 3.41, 45.34], [-4.84, 0.4, 45.18], [-4.84, 3.35, 42.9], [-4.84, 0.48, 42.73], [-4.84, 3.35, 40.94], [-3.46, 1.91, 40.94], [-6.22, 1.91, 40.94], [-4.84, 0.48, 39.15], [-4.84, 3.34, 38.97], [-4.84, 0.4, 36.71], [-4.84, 3.4, 36.54], [-4.83, 0.55, 34.73], [-6.2, 1.89, 34.75], [-3.47, 1.89, 34.75], [-4.83, 3.41, 33.0], [-4.83, 0.43, 32.82]], "largest_force_eV_per_A": 0.055}, "run_times": ["structure search with the learned potential PET-MAD and D3 (123 atoms): 263 s on 16 vCPUs (AMD EPYC).", "r²SCAN+rVV10 potentials and edges of a bulk crystal in our DFT code, 2 runs (6 to 7 atoms): 4 to 5 s each on 16 vCPUs (AMD EPYC).", "HSE06 band edges of a bulk crystal in our DFT code, 2 runs (6 to 7 atoms): 5 to 9 s each on 16 vCPUs (AMD EPYC).", "r²SCAN+rVV10 relaxation of a slab in our DFT code, 3 runs (60 to 123 atoms): 44 to 798 s each on 16 vCPUs (AMD EPYC, Intel Xeon).", "r²SCAN+rVV10 single point of a slab in our DFT code, 3 runs (60 to 123 atoms): 29 to 285 s each on 16 vCPUs (AMD EPYC, Intel Xeon)."]}